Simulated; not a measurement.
{"film": "amorphous In–Ga–Zn oxide (In:Ga:Zn = 2:2:1)", "defect": "one added F", "series": "Added F atoms in amorphous In–Ga–Zn oxide (In:Ga:Zn = 2:2:1), from site to site", "method": "Plane-wave PAW DFT in our DFT code, at the one k-point (¼, ¼, ¼) and at the film's own fixed lattice. r²SCAN found the structures, with the middle of a smooth cutoff at 330 eV in the searches and then at 540 eV. HSE06, DD-PBE0 and HISS are single points at those structures, at 510 eV. DD-PBE0 has 1/ε∞ = 0.278 of exact exchange, by the film's calculated ε∞, and HISS is a double range-separated hybrid. An even number of electrons was relaxed without spin, and then tested for a lower magnetic state in r²SCAN, but not in the hybrids. \"HSE06, relaxed\" is no single point, but has each structure converged again in HSE06. At each charge DFT relaxed starting structures about the site. Where a first round of those gave a form of the wanted sort, with an even number of electrons, a learned potential proposed more. The lowest form of that sort was taken, which needn't be the lowest in the cell. Where hops were searched, it then settled, step by step, into any lower minimum that it reaches with its charge kept, either over less than 0.2 eV or, if that minimum is no hop away, by a way no higher than its lowest hop. The film wasn't annealed about it. Only the ion F⁻ was searched, between the film's atoms or in the place of an O that it pushes out. The first starts lay within about 3.5 Å of the chosen O, and were followed wherever they relaxed to. A hop moves the defect by over 1.5 Å, or changes which anions are bonded to each other. It keeps its charge all the way, and in r²SCAN has a barrier back of at least 0.15 eV. Ways on which the charge leaves for a band weren't aimed at, and don't count. A move of under 2.5 Å counts only if the ion both loses a metal and gains one. Changing places with an O was hardly searched. A hop may only cross the void that it's in, and leaving that can take several times as much, so the lowest doesn't show how mobile it is. A hop's barrier is r²SCAN's highest saddle over the start, with no zero-point energy or correction for images. Where it has several, those within 0.1 eV of that one were tested too, and some lower ones, as where its prefactor is large. Its rate adds the waiting time over any of them that lengthens the wait by a quarter or more in some method. An untested one may still be the slowest. A rate is along that one way, and counts no time in any minimum but the start. A hop's end may fall further. A single hop may be undone, so these aren't the activation energies of diffusion. Climbing-image nudged elastic bands (NEBs) ran towards the likeliest neighbouring minima. A saddle was sought at each hump, and any that converged was relaxed down both sides, until saddles, or NEBs with no hump, joined the two ends, or a few rounds had run. The lowest hops found are given, with each sort of end in turn. Rates are from harmonic transition-state theory with quantum modes and no thermal expansion, times Skodje and Truhlar's tunnelling factor for a parabolic barrier. A prefactor is one saddle's rate divided by exp(−barrier/kT), so it includes the zero-point energy, which the barrier leaves out. Every method's rate has r²SCAN's prefactor, in which any other mode within 15 cm⁻¹ of zero counts as 15. The modes are the whole cell's, at the lower cutoff. Structures and charges are r²SCAN's. A way that was still unjoined after a few rounds of NEBs was dropped, unless those put it under every joined hop, in which case more were run. In, Ga and Zn count as bonded to O, F or N within 2.65, 2.35 and 2.5 Å, and to Cl within 0.35 more. Two anions are bonded within 2.1 Å, or 2.3 with Cl. A metal's count of O leaves out an added O₂. Its bond to O is broken or made if it passes that length by 0.15 Å on both sides.", "film's_making": "The film is modelled by 8 cubic, periodic and stoichiometric cells of 168 atoms, with no surface and no hydrogen of their own. A learned potential cooled each from a melt, at 10 K/ps from 1,900 to 700 K, at no pressure. r²SCAN relaxed the cells to zero pressure, though a cube keeps a shear stress of about 1 GPa, and aged them: it put a vacancy (neutral, and +2) or a proton at each O, or a hydride beside each metal atom, relaxed, undid that and relaxed again, and kept any form that was over 0.04 eV lower with no O–O or metal–metal bond. A wider search can still find lower ones. A sputtered or ALD film isn't made so, and its structure may differ.", "known_errors": "At 14 sites of seven such defects in two compositions, r²SCAN's search was repeated with about twice the starts and paths. Two, of F and Cl in an O's place, found lower starts and hadn't ended. Of the others' 14 lowest barriers, eight stayed within 0.05 eV, and six fell, by 3 to 23%, so a lower hop is often missed. Converged again in cells four times as large, in r²SCAN at the lower cutoff, 13 barriers moved by 0.06 eV (root mean square; 4% of their mean), and one of them by about 20%. Another, which moves 26 atoms, didn't converge there. At the same structures, 94 r²SCAN barriers, none of them O₂'s, differed in VASP by 0.05 eV (root mean square; 4% of their mean), and the oxide ion's by 9%. Against the RPA at the same structures, 131 barriers of F, Cl, N₂ and the oxide ion differed by 8% in r²SCAN, 4% in HSE06, 5% in DD-PBE0 and 14% in HISS (root mean squares, over their mean of 1.3 eV). These defects' prefactors weren't tested, and nor was the harmonic approximation.", "lab_check": "We know of no measured barrier or rate that is surely this defect's, so these values are unchecked.", "cell": {"atoms": "In28 Ga28 Zn14 O98", "side_Å": 13.07, "film's_density_g/cm³": 5.88}, "site": "cell 4, site 80, an O that was chosen at random, apart from its cell's others", "charges": [{"charge": "−1", "start": {"it_is": "a fluoride ion", "its_anions": [{"atom": "F", "its_metals_(and_how_many_O_each_has)": "Zn at 2.05 Å (4 O), In at 2.25 Å (5 O), In at 2.30 Å (5 O)", "Bader_charge_e": -0.8}]}, "search": "21 relaxations at neighbouring places, 39 NEBs and 13 saddles, some of which may be the same", "hops": [{"hop": "F moves to another place", "its_move_Å": 5.01, "its_metals": {"kept": "none", "lost": "In2Zn", "gained": "InGaZn"}, "saddles_on_the_way": 1, "film's_change": {"furthest_move": "F by 5.01 Å", "move_over_0.5_Å": "1 F", "bonds_made": "1 In–O"}, "saddle": {"its_unstable_mode_moves_most": "F", "its_anions": [{"atom": "F", "its_metals_(and_how_many_O_each_has)": "Ga at 2.12 Å (4 O), Zn at 2.23 Å (4 O), In at 2.44 Å (5 O)", "Bader_charge_e": -0.83}], "atoms_within_3.5_Å_of_the_moving_F_xyz": "F 0.00 0.00 0.00; Ga 1.35 1.40 -0.85; Zn 1.70 -1.39 -0.39; In -2.11 0.75 -0.98; O -0.39 2.12 -1.27; O 2.48 0.37 0.11; O -2.24 -1.13 0.17; Ga -1.17 -2.42 -0.68; In -1.97 0.02 2.00; O -2.20 1.72 0.83; O 1.51 -1.99 1.53; O 0.53 -2.53 -1.42; O 1.44 0.54 -2.55; O -0.51 -0.87 3.15; In -0.87 3.29 0.57", "imaginary_wavenumber_cm⁻¹": 69}, "end": {"it_is": "a fluoride ion", "its_anions": [{"atom": "F", "its_metals_(and_how_many_O_each_has)": "Ga at 2.06 Å (4 O), Zn at 2.31 Å (4 O), In at 2.38 Å (5 O)", "Bader_charge_e": -0.81}]}, "end_over_the_start_eV": {"r²SCAN": 1.19, "HSE06": 1.16, "DD-PBE0": 1.16, "HISS": 1.21, "HSE06, relaxed": 1.17}, "barrier_eV": {"r²SCAN": 1.73, "HSE06": 1.7, "DD-PBE0": 1.69, "HISS": 1.72, "HSE06, relaxed": 1.71}, "barrier's_range_across_methods": {"eV": 0.03, "percent_of_their_mean": 2}, "zero-point_change_eV": 0.01, "rates": {"100 °C": {"prefactor_THz": 2.1, "log10_of_the_rate_per_second": {"r²SCAN": -11.0, "HSE06": -10.7, "DD-PBE0": -10.6, "HISS": -10.9, "HSE06, relaxed": -10.8}, "range_in_decades": 0.5}, "250 °C": {"prefactor_THz": 2.2, "log10_of_the_rate_per_second": {"r²SCAN": -4.3, "HSE06": -4.0, "DD-PBE0": -4.0, "HISS": -4.2, "HSE06, relaxed": -4.2}, "range_in_decades": 0.3}, "400 °C": {"prefactor_THz": 2.3, "log10_of_the_rate_per_second": {"r²SCAN": -0.6, "HSE06": -0.4, "DD-PBE0": -0.3, "HISS": -0.5, "HSE06, relaxed": -0.5}, "range_in_decades": 0.3}}}, {"hop": "F moves to another place", "its_move_Å": 3.89, "its_metals": {"kept": "none", "lost": "In2Zn", "gained": "InGa"}, "saddles_on_the_way": 1, "film's_change": {"furthest_move": "F by 3.89 Å", "move_over_0.5_Å": "1 F and 1 O", "bonds_made": "1 In–O"}, "saddle": {"its_unstable_mode_moves_most": "F", "its_anions": [{"atom": "F", "its_metals_(and_how_many_O_each_has)": "Ga at 2.18 Å (4 O), Ga at 2.19 Å (4 O), Zn at 2.29 Å (4 O)", "Bader_charge_e": -0.82}], "atoms_within_3.5_Å_of_the_moving_F_xyz": "F 0.00 0.00 0.00; Ga 1.91 1.06 0.07; Ga -1.07 -0.86 -1.70; Zn -0.72 1.42 1.64; O -0.38 -2.28 -0.87; O -1.77 1.77 0.05; O 1.23 1.14 1.87; O 2.25 -0.25 -1.30; Ga -0.74 2.18 -1.40; O -0.55 0.72 -2.55; O 1.03 2.47 -0.88; In 1.71 -2.47 -0.62; O 1.33 -2.78 1.41", "imaginary_wavenumber_cm⁻¹": 84}, "end": {"it_is": "a fluoride ion", "its_anions": [{"atom": "F", "its_metals_(and_how_many_O_each_has)": "Ga at 1.87 Å (4 O), In at 2.21 Å (6 O)", "Bader_charge_e": -0.77}]}, "end_over_the_start_eV": {"r²SCAN": 1.78, "HSE06": 1.72, "DD-PBE0": 1.7, "HISS": 1.67, "HSE06, relaxed": 1.74}, "barrier_eV": {"r²SCAN": 2.11, "HSE06": 2.11, "DD-PBE0": 2.12, "HISS": 2.18, "HSE06, relaxed": 2.13}, "barrier's_range_across_methods": {"eV": 0.07, "percent_of_their_mean": 3}, "zero-point_change_eV": 0.01, "rates": {"100 °C": {"prefactor_THz": 0.69, "log10_of_the_rate_per_second": {"r²SCAN": -16.7, "HSE06": -16.7, "DD-PBE0": -16.7, "HISS": -17.7, "HSE06, relaxed": -17.0}, "range_in_decades": 1.0}, "250 °C": {"prefactor_THz": 0.76, "log10_of_the_rate_per_second": {"r²SCAN": -8.5, "HSE06": -8.5, "DD-PBE0": -8.5, "HISS": -9.2, "HSE06, relaxed": -8.7}, "range_in_decades": 0.7}, "400 °C": {"prefactor_THz": 0.8, "log10_of_the_rate_per_second": {"r²SCAN": -3.9, "HSE06": -3.9, "DD-PBE0": -3.9, "HISS": -4.4, "HSE06, relaxed": -4.1}, "range_in_decades": 0.5}}}], "barriers_of_the_other_hops_that_were_found,_in_r²SCAN_at_the_lower_cutoff_eV": [2.46, 2.63]}], "note_on_the_runs": "A run of rough relaxations has up to four, with the time of all and the steps of the longest.", "run_times": ["rough r²SCAN relaxations of a search, in our DFT code, 6 runs (169 atoms): 162 to 3,923 s each on 4 vCPUs (AMD EPYC, Intel Xeon).", "rough r²SCAN bands, with their saddles and descents, in our DFT code, 39 runs (169 atoms): 531 to 6,946 s each on 4 vCPUs (AMD EPYC, Intel Xeon).", "r²SCAN saddle search and single point, in our DFT code, 2 runs (169 atoms): 832 to 859 s each on 8 vCPUs (Intel Xeon).", "single points in HSE06, DD-PBE0, HISS, with the search for lower states, in our DFT code, 4 runs (169 atoms): 41 to 57 s each on one H100.", "HSE06 saddle search and single point, in our DFT code, 2 runs (169 atoms): 31 to 32 s each on one H100.", "r²SCAN relaxation and single point, in our DFT code, 2 runs (169 atoms): 584 to 592 s each on 8 vCPUs (Intel Xeon).", "HSE06 relaxation and single point, in our DFT code, 2 runs (169 atoms): 25 to 35 s each on one H100.", "the whole cell's rough r²SCAN force constants, by finite differences, in our DFT code, 3 runs (169 atoms): 216 to 253 s each on one H100."]}